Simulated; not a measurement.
{"material": "Cmce BaB₂Se₆(001) on P-3m1 SbTe(0001)", "family": "junctions of semiconductors and insulators", "design": {"substrate": "SbTe", "film": "BaB2Se6", "fit": 1}, "method": "Our DFT code. r²SCAN+rVV10 with PAW at 480 eV and a dipole correction, on two stoichiometric slabs that meet at one interface, in vacuum. A metal's slab is about 12 Å thick, and another's about 18 to 22 Å, or less in the densest crystals. The learned potential PET-MAD, with D3, thins the strained film, relaxes each slab's far face, and searches the placings of a few stored endings. It moves a magnetic metal, and some other magnets, only as a whole, and those thin as a usual metal does. For up to three pairs of endings, DFT then relaxes up to 6 Å on each side of the interface, with the rest of the film rigid, and the same atoms of each slab alone. The values are those of the pair with the highest work of separation less the cost of its two cuts, which is the potential's less what the bare slabs gain in DFT. Band edges are the unstrained bulk crystals' in HSE06, plus spin–orbit shifts from r²SCAN in VASP where an element is as heavy as Cu (in a magnet, only with Se, Br, Te or I). They are lined up by the atoms' potentials in each slab's middle, and followed to the interface along any field there. Where a metal's carriers enter r²SCAN's own bands, they are read just behind the relaxed atoms. The crystals were relaxed once beforehand in VASP's r²SCAN+rVV10, and PET-MAD ranked their faces.", "check_against_measurements": {"summary": "The valence offsets were compared with published measurements on 103 pairs, whatever face was measured, and the conduction offsets on 40, many of them derived from measured gaps. They were 0.91 and 0.93 eV off (root mean square). Half of the valence offsets were within 0.38 eV, but 19 missed by over 1 eV, and the worst by 3.9 eV. Sorted afterwards, those with a face that is said to be made neutral by a partly filled plane, or with a warning of a field, did no better than predicting no change, and those with a gap of over 6 eV were about 1.2 eV off. The work and the dipole are unchecked. About a fifth of the library was added after this comparison: most of its magnets, ordered alloys and semimetals, every crystal of over 24 atoms, and those with Pr, Nd or a noble gas.", "properties": {"valence offset": {"bar": "missed, with a mean error in a change of 0.92 eV, against a bar of 0.35 and 1.76 for predicting no change", "least_change_taken_as_resolved": "0.95 eV"}, "conduction offset": {"bar": "missed, with a mean error in a change of 0.70 eV, against a bar of 0.35 and 1.42 for predicting no change", "least_change_taken_as_resolved": "0.95 eV"}}}, "no_result": "The band edges of bulk SbTe couldn't be calculated, so no DFT was run on the interface. The electrons did not reach self-consistency.", "run_times": ["r²SCAN+rVV10 potentials and edges of a bulk crystal in our DFT code, 2 runs (12 to 18 atoms): 6 to 7 s each on 16 vCPUs (AMD EPYC).", "HSE06 band edges of a bulk crystal in our DFT code, 2 runs (12 to 18 atoms): 23 to 38 s each on 16 vCPUs (AMD EPYC, Intel Xeon).", "structure search with the learned potential PET-MAD and D3 (264 atoms): 550 s on 16 vCPUs (AMD EPYC)."]}